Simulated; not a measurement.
{"series": "Core-level shifts of the host's atoms around a guest on a site of Si next to N on a site of C in 4H-SiC", "what_changes": "the guest and the charge, and with them at times the shape or the kind of site", "about": "These values are gathered from the members' own records, and the series may have further members that aren't given here. A pair of members is compared in the methods that have both. The methods disagree on it if two put it in opposite orders, each by more than any stated margin, and it's otherwise too close to tell if one is within that margin. Signs are counted likewise. A percentage is null where the mean size is within the margin. Agreement between methods doesn't show that they're right.", "quantities": [{"quantity": "the C 1s shift of any C that is bonded to H, or else of the defect's own C, or else of the one whose bonds it changes most, or if our count of bonds finds none, of the one within 5.5 Å that has the largest initial-state shift, against its own site in the perfect crystal (or, if it's on none, the mean of the sites), in eV", "methods_and_checks": ["Each is a ΔSCF shift in VASP, with a whole core hole, on r²SCAN's structure in a cell of 160 sites, and is positive for a higher binding energy. A small v is a vacancy. This method missed its lab check: r²SCAN's shifts of hosts' atoms were a mean 56% off those measured for the same bonds at surfaces, at interfaces and in films, mostly too large at charged defects and too small at neutral ones, and its shifts of guests were 89% off. That of Si–H in silicon had the wrong sign, and no metal's line was checked."], "members": [{"member": "Al_Si–N_C(0)", "note": "The C is on or near a site of its own, 2.0 Å from the nearest part of the defect, and has 3 Si at 1.84 to 1.86 Å and 1 Al at 1.96 Å. The site of Si that holds Al is of kind 1 of 2, which has 4 C at 1.88 to 1.89 Å in the perfect crystal. The site of C that holds N is of kind 1 of 2, which has 4 Si at 1.88 to 1.90 Å in the perfect crystal.", "r²SCAN": -0.61, "HSE06": -0.62, "PBEsol": -0.57}, {"member": "Ga_Si–N_C(0)", "note": "The C is on or near a site of its own, 2.0 Å from the nearest part of the defect, and has 3 Si at 1.85 to 1.86 Å and 1 Ga at 1.97 Å. The site of Si that holds Ga is of kind 2 of 2, which has 4 C at 1.89 to 1.90 Å in the perfect crystal. The site of C that holds N is of kind 1 of 2, which has 4 Si at 1.88 to 1.90 Å in the perfect crystal.", "r²SCAN": -0.43, "HSE06": -0.44, "PBEsol": -0.39}, {"member": "Ge_Si–N_C(+1)", "note": "The C is on or near a site of its own, 1.9 Å from the nearest part of the defect, and has 3 Si at 1.88 to 1.90 Å and 1 Ge at 1.93 Å. The site of Si that holds Ge is of kind 2 of 2, which has 4 C at 1.89 to 1.90 Å in the perfect crystal. The site of C that holds N is of kind 1 of 2, which has 4 Si at 1.88 to 1.90 Å in the perfect crystal.", "r²SCAN": 0.59, "HSE06": 0.59, "PBEsol": 0.58}], "agreement": {"margin": 0.1, "all methods": {"on_each_member's_sign": {"agree": 3, "disagree": 0}, "on_each_pair's_order": {"agree": 3, "disagree": 0}}, "HSE06 against r²SCAN": {"on_each_member's_sign": {"agree": 3, "disagree": 0}, "on_each_pair's_order": {"agree": 3, "disagree": 0}, "mean_difference": -0.00667, "mean_absolute_difference_as_percent_of_the_mean_size": 1.2, "mean_absolute_difference_in_changes_between_members_as_percent_of_their_mean_size": 0.8}, "PBEsol against r²SCAN": {"on_each_member's_sign": {"agree": 3, "disagree": 0}, "on_each_pair's_order": {"agree": 3, "disagree": 0}, "mean_difference": 0.0233, "mean_absolute_difference_as_percent_of_the_mean_size": 5.5, "mean_absolute_difference_in_changes_between_members_as_percent_of_their_mean_size": 4.2}}}, {"quantity": "the Si 2p shift of the defect's own Si, or else of the one whose bonds it changes most, or if our count of bonds finds none, of the one within 5.5 Å that has the largest initial-state shift, against its own site in the perfect crystal (or, if it's on none, the mean of the sites), in eV", "methods_and_checks": ["Each is a ΔSCF shift in VASP, with a whole core hole, on r²SCAN's structure in a cell of 160 sites, and is positive for a higher binding energy. A small v is a vacancy. This method missed its lab check: r²SCAN's shifts of hosts' atoms were a mean 56% off those measured for the same bonds at surfaces, at interfaces and in films, mostly too large at charged defects and too small at neutral ones, and its shifts of guests were 89% off. That of Si–H in silicon had the wrong sign, and no metal's line was checked. In our tests on a few gas molecules, the frozen core of this PAW file for Si made Si 2p shifts about 10% larger than all-electron ΔSCF's in PySCF with bonds to F or Cl, and about 20% with bonds to O."], "members": [{"member": "As_Si–N_C(0)", "note": "The Si is on or near a site of its own, 1.8 Å from the nearest part of the defect, and has 1 N at 1.77 Å and 3 C at 1.86 to 1.90 Å. The site of Si that holds As is of kind 1 of 2, which has 4 C at 1.88 to 1.89 Å in the perfect crystal. The site of C that holds N is of kind 1 of 2, which has 4 Si at 1.88 to 1.90 Å in the perfect crystal. Another Si's initial-state shift in r²SCAN is the other way, -0.23 eV against this one's +0.25.", "r²SCAN": 0.32, "HSE06": 0.31, "PBEsol": 0.3}, {"member": "B_Si–N_C(0)", "note": "The Si is on or near a site of its own, 1.8 Å from the nearest part of the defect, and has 1 N at 1.80 Å and 3 C at 1.88 Å. The site of Si that holds B is of kind 2 of 2, which has 4 C at 1.89 to 1.90 Å in the perfect crystal. The site of C that holds N is of kind 1 of 2, which has 4 Si at 1.88 to 1.90 Å in the perfect crystal.", "r²SCAN": 0.43, "HSE06": 0.43, "PBEsol": 0.4}, {"member": "Be_Si–N_C(-1)", "note": "The Si is on or near a site of its own, 1.8 Å from the nearest part of the defect, and has 1 N at 1.82 Å and 3 C at 1.88 to 1.89 Å. The site of Si that holds Be is of kind 2 of 2, which has 4 C at 1.89 to 1.90 Å in the perfect crystal. The site of C that holds N is of kind 1 of 2, which has 4 Si at 1.88 to 1.90 Å in the perfect crystal. Another Si's initial-state shift in r²SCAN is the other way, -0.60 eV against this one's +0.14.", "r²SCAN": 0.21, "HSE06": 0.21, "PBEsol": 0.17}, {"member": "Mg_Si–N_C(-1)", "note": "The Si is on or near a site of its own, 1.8 Å from the nearest part of the defect, and has 1 N at 1.82 Å and 3 C at 1.87 to 1.88 Å. The site of Si that holds Mg is of kind 1 of 2, which has 4 C at 1.88 to 1.89 Å in the perfect crystal. The site of C that holds N is of kind 1 of 2, which has 4 Si at 1.88 to 1.90 Å in the perfect crystal. Another Si's initial-state shift in r²SCAN is the other way, -0.64 eV against this one's +0.18.", "r²SCAN": 0.26, "HSE06": 0.26, "PBEsol": 0.22}], "agreement": {"margin": 0.1, "all methods": {"on_each_member's_sign": {"agree": 4, "disagree": 0}, "on_each_pair's_order": {"agree": 2, "disagree": 0, "too_close_to_tell": 4}}, "HSE06 against r²SCAN": {"on_each_member's_sign": {"agree": 4, "disagree": 0}, "on_each_pair's_order": {"agree": 3, "disagree": 0, "too_close_to_tell": 3}, "mean_difference": -0.0025, "mean_absolute_difference_as_percent_of_the_mean_size": 0.8, "mean_absolute_difference_in_changes_between_members_as_percent_of_their_mean_size": 4.2}, "PBEsol against r²SCAN": {"on_each_member's_sign": {"agree": 4, "disagree": 0}, "on_each_pair's_order": {"agree": 3, "disagree": 0, "too_close_to_tell": 3}, "mean_difference": -0.0325, "mean_absolute_difference_as_percent_of_the_mean_size": 10.7, "mean_absolute_difference_in_changes_between_members_as_percent_of_their_mean_size": 9.7}}}]}